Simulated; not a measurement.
{"material": "P6₃/mcm Ti₅Si₃(10-10) on Pna2₁ CdP₂(100)", "family": "metals on semiconductors and insulators", "design": {"substrate": "CdP2", "film": "Ti5Si3", "fit": 1}, "method": "One abrupt interface between two stoichiometric slabs in vacuum, at 0 K, with the film strained to the substrate. Indices are on the axes of each space group's standard setting. Each crystal was relaxed beforehand in r²SCAN+rVV10 in VASP. The learned potential PET-MAD ranked its faces and endings, and with D3 chose the arrangement, and but for magnetic metals and some other magnets set the film's thinning and inner displacements and each slab's far face, which DFT holds as they are. r²SCAN+rVV10 in our DFT code (PAW, 480 eV, dipole correction) relaxed up to 6 Å on each side of the interface, and the same atoms of each slab alone, for up to three pairs of endings. The values are those of the pair with the highest work of separation less the cost of its two cuts, which is the potential's less what the bare slabs gain in DFT. Band edges are those of the unstrained bulk crystals in HSE06, plus any spin–orbit shift from r²SCAN in VASP, lined up by the atoms' potentials in each slab's middle, and followed to the interface along any field there.", "check_against_measurements": {"summary": "The barriers were compared with published measurements on 249 pairs, whatever face was measured and with a pair's two barriers related by its measured gap, and were 0.45 eV off for electrons and 0.53 for holes (root mean square), with the largest misses on wide gaps. Their differences between two substrates under one metal beat predicting none, though for electrons only narrowly without the gaps of over 5 eV, but those between two metals on one substrate didn't: they were 0.44 eV off against 0.38, though 70% of those measured at 0.2 eV or more had the right sign. The works were compared with those of 62 pairs, mostly from liquid drops on ceramics or glass and then raised by 28% (the median by which the solid metals' calculated surface energies exceed their liquids' measured surface tensions), and were 0.76 J/m² too high on average, most of all on nitrides, SiC and diamond, and their differences were worse than predicting none (1.04 against 0.54 J/m²). The dipole is unchecked. Where two metals' barriers were calculated to differ by 0.65 eV or more, the measured difference was typically a third of that, so a ranking of metals is the calculation's, and may not hold in real contacts. The 25 electron barriers that were calculated at 0.6 eV or less, with 1.5 eV or more for holes, were 0.5 eV too low on average. About a fifth of the library was added after this comparison: most of its magnets, ordered alloys and semimetals, every crystal of over 24 atoms, and those with Pr, Nd or a noble gas. Eleven electron barriers with those metals, seven of them Cr's, were then 0.77 eV off, or 0.43 without Cr on BN, which was 2.2 eV too low. Three more were stopped unfinished.", "properties": {"electron barrier": {"bar": "missed, with an error in a change of substrate of 0.63 eV, against a bar of 0.40 and 1.31 for predicting no change", "least_change_taken_as_resolved": "0.65 eV"}, "hole barrier": {"bar": "missed, with an error in a change of substrate of 0.80 eV, against a bar of 0.40 and 1.71 for predicting no change", "least_change_taken_as_resolved": "0.8 eV"}}, "failed": {"a barrier's change between two metals on one substrate": "an error of 0.44 eV, against a bar of 0.40 and 0.38 for predicting no change", "work of separation": "an error in a change of 1.04 J/m², against a bar of 0.45 and 0.54 for predicting no change"}}, "known_limit": "Against measurements of liquid metals on crystals with a gap, this method's works of separation did worse than predicting no change. They are those of ideal, clean faces, and can be many times the measured ones, above all on diamond, SiC and nitrides.", "warnings": ["Nothing tests how far the two crystals would react in time, or whether this interface could be grown. Other faces, endings or oxygen contents can give very different values."], "substrate": {"formula": "CdP2", "space_group": "Pna2_1", "lattice_lengths_A": [9.919, 5.402, 5.17], "face": "(100)", "cells_in_the_ending": 1, "outer_planes_before_relaxing": "Cd, P at 0.3 Å, P₂ at 1.5 Å, P at 2.7 Å", "on_the_relaxed_bare_face": "each element's outermost atom lies at a depth of 0.0 Å for P and 0.3 Å for Cd", "hse06_gap_eV": 2.12, "r2scan_rvv10_gap_without_spin_orbit_coupling_eV": 1.6, "spin_orbit_coupling_included": true, "bare_ionisation_energy_eV": 5.06, "bare_electron_affinity_eV": 2.95}, "film": {"formula": "Ti5Si3", "space_group": "P6_3/mcm", "lattice_lengths_A": [7.44, 7.44, 5.104], "face": "(10-10)", "cells_in_the_ending": 1, "outer_planes_before_relaxing": "Ti₂, Ti₂ at 0.5 Å, Si₂ at 0.9 Å, Si₂ at 2.3 Å", "on_the_relaxed_bare_face": "each element's outermost atom lies at a depth of 0.0 Å for Ti and 0.7 Å for Si", "note": "The lattice lengths are the unstrained crystal's, and the bare levels the strained film's.", "bare_work_function_eV": 3.78}, "fit": "3 cells of Ti₅Si₃(10-10) on 4 of CdP₂(100), with [1-210] along [01-1], in 111.7 Å² and 192 atoms; the film is strained by +1.7% and −3.5% in the plane and +0.4% along its normal", "values": {"electron_barrier_eV": 0.78, "hole_barrier_eV": 1.34, "work_of_separation_J_per_m2": 1.97, "shortest_distance_across_A": 2.33, "interface_dipole_eV": 0.05}, "standard_errors": {}, "definitions": {"electron_barrier_eV": "The substrate's conduction edge less the Fermi level.", "hole_barrier_eV": "The Fermi level less the substrate's valence edge.", "work_of_separation_J_per_m2": "The energy to part the interface into two relaxed slabs, with the film still strained.", "shortest_distance_across_A": "The shortest distance between an atom of the substrate and one of the film.", "interface_dipole_eV": "How far joining raises the film's levels against the substrate's, from where a common vacuum level puts them."}, "search": ["the learned potential PET-MAD, with D3's dispersion, relaxed 30 placings of 3 pairs of endings, and has a work of separation of 2.07 J/m² for this one", "CdP₂ ends, before relaxing and in one cell of its face, in Cd, P at 0.3 Å, P₂ at 1.5 Å, P at 2.7 Å", "Ti₅Si₃ ends, before relaxing and in one cell of its face, in Ti₂, Ti₂ at 0.5 Å, Si₂ at 0.9 Å, Si₂ at 2.3 Å"], "other_endings": ["in the same DFT with Ti₅Si₃ ending in Ti₂Si₂, Ti₂ at 1.6 Å, Ti₂ at 2.1 Å, Si₂ at 2.5 Å, which ranks 0.55 J/m² behind: electron barrier 0.86 eV, hole barrier 1.26 eV, dipole +0.17 eV and work of separation 1.43 J/m², with a bare work function of 3.98 eV for Ti₅Si₃ and Si–P nearest across (its joined cell's furthest atom, of Cd, moved 1.45 Å; less sure, for a rearranged joined cell)", "in the same DFT with Ti₅Si₃ ending in Si₂, Ti₂ at 0.4 Å, Ti₂ at 0.9 Å, Ti₂Si₂ at 2.5 Å, which ranks 0.61 J/m² behind: electron barrier 1.01 eV, hole barrier 1.10 eV, dipole +0.67 eV and work of separation 1.29 J/m², with a bare work function of 4.63 eV for Ti₅Si₃ and Si–P nearest across (its joined cell's furthest atom, of P, moved 0.79 Å)"], "bonding": "shortest distance across 2.33 Å (Ti–P, the film's atom first); contacts within 1.17 times their covalent radii and 0.7 Å of both atoms' shortest: Ti–P 9.0 per nm² at 2.33–2.87 Å, Si–Cd 2.7 per nm² at 2.63–2.79 Å, Ti–Cd 10.7 per nm² at 2.78–3.34 Å", "structure": {"cell_A": [[5.17, 5.402, 0.0], [-10.34, 10.805, 0.0], [0.0, 0.0, 44.8]], "symbols": "Cd P P P P Cd Cd P P P P Cd Cd P P P P Cd Cd P P P P Cd Cd P P P P Cd Cd P P P P Cd Cd P P P P Cd Cd P P P P Cd Cd P P P P Cd Cd P P P P Cd Cd P P P P Cd Cd P P P P Cd Cd P P P P Cd Cd P P P P Cd Cd P P P P Cd Cd P P P P Cd Ti Ti Si Si Ti Ti Ti Ti Si Si Si Si Ti Ti Ti Ti Ti Ti Si Si Ti Ti Ti Ti Si Si Si Si Ti Ti Ti Ti Ti Ti Si Si Ti Ti Ti Ti Si Si Si Si Ti Ti Ti Ti Ti Ti Si Si Ti Ti Ti Ti Si Si Si Si Ti Ti Ti Ti Ti Ti Si Si Ti Ti Ti Ti Si Si Si Si Ti Ti Ti Ti Ti Ti Si Si Ti Ti Ti Ti Si Si Si Si Ti Ti Ti Ti", "substrate_atoms": 96, "positions_from_the_learned_potential_A": [[-2.38, 6.05, 7.39], [-0.65, 7.9, 7.1], [-1.76, 9.24, 8.39], [-4.46, 6.9, 8.55], [-3.38, 8.42, 9.65], [-5.16, 10.25, 9.99], [-2.58, 7.56, 11.89], [-0.79, 5.72, 12.22], [-1.81, 9.58, 13.34], [-4.4, 6.63, 13.47], [-3.38, 10.49, 14.59], [-5.17, 8.64, 14.93], [-2.58, 5.94, 16.84], [-0.79, 7.79, 17.18], [-1.81, 9.33, 18.3], [-4.4, 6.88, 18.43], [-3.38, 8.42, 19.55], [-5.17, 10.26, 19.89], [-2.65, 7.69, 21.87], [-0.9, 5.79, 22.0], [-1.81, 9.41, 23.68], [-4.42, 6.55, 23.36], [-3.71, 10.17, 24.69], [-5.82, 8.25, 24.55], [-2.38, 11.45, 7.39], [-5.82, 7.9, 7.1], [-6.93, 9.24, 8.39], [-4.46, 12.3, 8.55], [-3.38, 13.82, 9.65], [-5.16, 15.65, 9.99], [-2.58, 12.96, 11.89], [-0.79, 11.12, 12.22], [-6.98, 9.58, 13.34], [-4.4, 12.03, 13.47], [-8.55, 10.49, 14.59], [-5.17, 14.05, 14.93], [-2.58, 11.35, 16.84], [-5.96, 7.79, 17.18], [-6.98, 9.33, 18.3], [-4.4, 12.28, 18.43], [-3.38, 13.82, 19.55], [-5.17, 15.67, 19.89], [-2.64, 12.82, 21.88], [-0.84, 10.85, 22.3], [-7.24, 9.74, 23.14], [-4.42, 11.98, 23.67], [-8.45, 10.9, 24.68], [-5.28, 14.41, 24.68], [-7.55, 11.45, 7.39], [-5.82, 13.3, 7.1], [3.41, 3.84, 8.39], [0.71, 1.5, 8.55], [1.79, 3.02, 9.65], [0.01, 4.85, 9.99], [-7.75, 12.96, 11.89], [-5.96, 11.12, 12.22], [3.36, 4.18, 13.34], [0.77, 1.23, 13.47], [1.79, 5.08, 14.59], [0.0, 3.24, 14.93], [-7.75, 11.35, 16.84], [-5.96, 13.19, 17.18], [3.36, 3.93, 18.3], [0.77, 1.48, 18.43], [1.79, 3.02, 19.55], [0.0, 4.86, 19.89], [-7.63, 12.93, 21.68], [-5.92, 11.14, 22.19], [3.47, 4.25, 22.91], [0.84, 1.42, 23.31], [1.92, 5.08, 24.18], [-0.02, 3.3, 24.76], [2.79, 6.05, 7.39], [-0.65, 2.5, 7.1], [-1.76, 3.84, 8.39], [0.71, 6.9, 8.55], [1.79, 8.42, 9.65], [0.01, 10.25, 9.99], [2.59, 7.56, 11.89], [4.38, 5.72, 12.22], [-1.81, 4.18, 13.34], [0.77, 6.63, 13.47], [-3.38, 5.08, 14.59], [0.0, 8.64, 14.93], [2.59, 5.94, 16.84], [-0.79, 2.38, 17.18], [-1.81, 3.93, 18.3], [0.77, 6.88, 18.43], [1.79, 8.42, 19.55], [0.0, 10.26, 19.89], [2.71, 7.67, 21.7], [4.48, 5.92, 22.01], [-1.8, 4.26, 23.24], [0.85, 6.57, 23.04], [-3.17, 5.28, 24.65], [0.49, 8.31, 24.73], [-6.03, 14.89, 37.55], [-7.01, 10.46, 37.55], [-9.53, 11.55, 37.7], [-3.5, 13.79, 37.7], [-8.04, 12.9, 36.08], [-4.99, 12.44, 36.08], [-7.38, 8.16, 35.46], [-9.1, 9.97, 35.57], [-6.67, 10.73, 35.12], [-6.36, 14.61, 35.12], [-8.94, 11.93, 33.74], [-4.09, 13.41, 33.74], [-4.79, 10.87, 33.35], [-6.52, 12.67, 33.35], [-7.61, 9.76, 32.82], [-5.42, 15.58, 32.82], [-8.73, 12.24, 31.21], [-4.33, 13.09, 31.22], [-6.81, 14.13, 31.21], [-6.24, 11.21, 31.23], [-5.41, 15.55, 29.61], [-7.63, 9.75, 29.66], [-4.79, 10.86, 29.13], [-6.51, 12.66, 29.05], [-4.06, 13.37, 28.68], [-8.98, 11.93, 28.67], [-6.34, 14.57, 27.24], [-6.65, 10.7, 27.33], [-7.34, 8.17, 26.97], [-9.07, 9.97, 26.94], [-4.88, 12.22, 26.37], [-7.98, 12.78, 26.42], [0.87, 7.68, 37.55], [-0.11, 3.25, 37.55], [-2.64, 4.35, 37.7], [3.39, 6.59, 37.7], [-1.15, 5.69, 36.08], [1.9, 5.24, 36.08], [-0.48, 0.96, 35.46], [-2.21, 2.76, 35.57], [0.22, 3.52, 35.12], [0.54, 7.4, 35.12], [-2.05, 4.72, 33.74], [2.8, 6.21, 33.74], [2.1, 3.66, 33.35], [0.38, 5.47, 33.35], [-0.72, 2.55, 32.82], [1.48, 8.38, 32.82], [-1.82, 5.04, 31.21], [2.59, 5.89, 31.22], [0.09, 6.93, 31.21], [0.67, 4.0, 31.21], [1.47, 8.38, 29.6], [-0.74, 2.55, 29.65], [2.11, 3.65, 29.06], [0.38, 5.47, 29.04], [2.86, 6.19, 28.72], [-2.07, 4.74, 28.67], [0.47, 7.44, 27.26], [0.21, 3.48, 27.37], [-0.49, 0.94, 26.83], [-2.22, 2.74, 26.97], [1.88, 5.25, 26.55], [-1.24, 5.7, 26.38], [-2.58, 11.29, 37.55], [-3.56, 6.85, 37.55], [-6.08, 7.95, 37.7], [-0.06, 10.19, 37.7], [-4.59, 9.29, 36.08], [-1.54, 8.84, 36.08], [-3.93, 4.56, 35.46], [-5.65, 6.37, 35.57], [-3.23, 7.13, 35.12], [-2.91, 11.0, 35.12], [-5.49, 8.32, 33.74], [-0.64, 9.81, 33.74], [-1.35, 7.26, 33.35], [-3.07, 9.07, 33.35], [-4.16, 6.16, 32.82], [-1.97, 11.98, 32.82], [-5.25, 8.66, 31.26], [-0.86, 9.49, 31.21], [-3.36, 10.54, 31.25], [-2.77, 7.59, 31.23], [-1.94, 12.0, 29.77], [-4.16, 6.15, 29.65], [-1.35, 7.28, 29.07], [-3.06, 9.08, 29.13], [-0.64, 9.83, 28.66], [-5.53, 8.31, 28.8], [-2.83, 11.09, 27.48], [-3.22, 7.14, 27.32], [-3.94, 4.59, 26.88], [-5.65, 6.45, 26.9], [-1.73, 9.01, 26.35], [-4.53, 9.31, 26.72]], "relaxed_positions_A": [[-2.38, 6.05, 7.39], [-0.65, 7.9, 7.1], [-1.76, 9.24, 8.39], [-4.46, 6.9, 8.55], [-3.38, 8.42, 9.65], [-5.16, 10.25, 9.99], [-2.58, 7.56, 11.89], [-0.79, 5.72, 12.22], [-1.81, 9.58, 13.34], [-4.4, 6.63, 13.47], [-3.38, 10.49, 14.59], [-5.17, 8.64, 14.93], [-2.58, 5.94, 16.84], [-0.79, 7.79, 17.18], [-1.81, 9.33, 18.3], [-4.4, 6.88, 18.43], [-3.38, 8.42, 19.55], [-5.17, 10.26, 19.89], [-2.66, 7.68, 21.89], [-0.89, 5.77, 22.02], [-1.86, 9.42, 23.69], [-4.43, 6.55, 23.34], [-3.82, 10.13, 24.68], [-5.9, 8.18, 24.61], [-2.38, 11.45, 7.39], [-5.82, 7.9, 7.1], [-6.93, 9.24, 8.39], [-4.46, 12.3, 8.55], [-3.38, 13.82, 9.65], [-5.16, 15.65, 9.99], [-2.58, 12.96, 11.89], [-0.79, 11.12, 12.22], [-6.98, 9.58, 13.34], [-4.4, 12.03, 13.47], [-8.55, 10.49, 14.59], [-5.17, 14.05, 14.93], [-2.58, 11.35, 16.84], [-5.96, 7.79, 17.18], [-6.98, 9.33, 18.3], [-4.4, 12.28, 18.43], [-3.38, 13.82, 19.55], [-5.17, 15.67, 19.89], [-2.68, 12.78, 21.88], [-0.83, 10.84, 22.29], [-7.29, 9.71, 23.17], [-4.46, 11.95, 23.64], [-8.47, 10.95, 24.69], [-5.21, 14.37, 24.72], [-7.55, 11.45, 7.39], [-5.82, 13.3, 7.1], [3.41, 3.84, 8.39], [0.71, 1.5, 8.55], [1.79, 3.02, 9.65], [0.01, 4.85, 9.99], [-7.75, 12.96, 11.89], [-5.96, 11.12, 12.22], [3.36, 4.18, 13.34], [0.77, 1.23, 13.47], [1.79, 5.08, 14.59], [0.0, 3.24, 14.93], [-7.75, 11.35, 16.84], [-5.96, 13.19, 17.18], [3.36, 3.93, 18.3], [0.77, 1.48, 18.43], [1.79, 3.02, 19.55], [0.0, 4.86, 19.89], [-7.62, 12.92, 21.69], [-5.96, 11.09, 22.2], [3.48, 4.25, 22.95], [0.81, 1.45, 23.32], [1.96, 5.16, 24.22], [0.0, 3.32, 24.83], [2.79, 6.05, 7.39], [-0.65, 2.5, 7.1], [-1.76, 3.84, 8.39], [0.71, 6.9, 8.55], [1.79, 8.42, 9.65], [0.01, 10.25, 9.99], [2.59, 7.56, 11.89], [4.38, 5.72, 12.22], [-1.81, 4.18, 13.34], [0.77, 6.63, 13.47], [-3.38, 5.08, 14.59], [0.0, 8.64, 14.93], [2.59, 5.94, 16.84], [-0.79, 2.38, 17.18], [-1.81, 3.93, 18.3], [0.77, 6.88, 18.43], [1.79, 8.42, 19.55], [0.0, 10.26, 19.89], [2.69, 7.67, 21.74], [4.48, 5.91, 22.02], [-1.78, 4.24, 23.28], [0.81, 6.6, 23.09], [-3.19, 5.22, 24.67], [0.45, 8.36, 24.8], [-6.03, 14.89, 37.64], [-7.01, 10.46, 37.65], [-9.54, 11.56, 37.79], [-3.51, 13.8, 37.79], [-8.05, 12.9, 36.17], [-5.0, 12.45, 36.17], [-7.39, 8.17, 35.56], [-9.11, 9.98, 35.67], [-6.68, 10.74, 35.21], [-6.36, 14.61, 35.21], [-8.95, 11.93, 33.84], [-4.1, 13.42, 33.84], [-4.8, 10.87, 33.44], [-6.52, 12.68, 33.44], [-7.62, 9.77, 32.91], [-5.42, 15.59, 32.91], [-8.73, 12.24, 31.28], [-4.34, 13.11, 31.29], [-6.83, 14.15, 31.29], [-6.24, 11.21, 31.31], [-5.44, 15.56, 29.64], [-7.64, 9.74, 29.73], [-4.81, 10.87, 29.2], [-6.53, 12.66, 29.13], [-4.09, 13.38, 28.74], [-8.99, 11.93, 28.74], [-6.34, 14.53, 27.27], [-6.67, 10.7, 27.42], [-7.36, 8.16, 27.03], [-9.08, 9.98, 27.0], [-4.84, 12.18, 26.41], [-8.02, 12.76, 26.46], [0.86, 7.69, 37.64], [-0.12, 3.26, 37.65], [-2.65, 4.36, 37.79], [3.38, 6.6, 37.79], [-1.15, 5.7, 36.17], [1.9, 5.24, 36.17], [-0.49, 0.97, 35.56], [-2.21, 2.77, 35.67], [0.21, 3.53, 35.21], [0.53, 7.41, 35.21], [-2.05, 4.73, 33.84], [2.8, 6.21, 33.84], [2.09, 3.67, 33.44], [0.37, 5.47, 33.44], [-0.73, 2.56, 32.91], [1.47, 8.38, 32.91], [-1.82, 5.04, 31.28], [2.57, 5.9, 31.29], [0.08, 6.95, 31.28], [0.68, 4.0, 31.28], [1.45, 8.39, 29.63], [-0.74, 2.55, 29.71], [2.1, 3.66, 29.1], [0.37, 5.48, 29.11], [2.84, 6.21, 28.77], [-2.06, 4.73, 28.74], [0.46, 7.44, 27.3], [0.18, 3.49, 27.45], [-0.5, 0.92, 26.88], [-2.24, 2.74, 27.02], [1.87, 5.23, 26.59], [-1.29, 5.7, 26.41], [-2.59, 11.29, 37.64], [-3.57, 6.86, 37.65], [-6.09, 7.96, 37.79], [-0.06, 10.2, 37.79], [-4.6, 9.3, 36.17], [-1.55, 8.85, 36.17], [-3.94, 4.57, 35.56], [-5.66, 6.37, 35.67], [-3.23, 7.13, 35.21], [-2.92, 11.01, 35.21], [-5.5, 8.33, 33.84], [-0.65, 9.81, 33.84], [-1.35, 7.27, 33.44], [-3.08, 9.08, 33.44], [-4.17, 6.16, 32.91], [-1.98, 11.98, 32.91], [-5.26, 8.66, 31.34], [-0.88, 9.5, 31.28], [-3.37, 10.55, 31.33], [-2.77, 7.59, 31.31], [-1.95, 12.02, 29.83], [-4.17, 6.14, 29.73], [-1.36, 7.29, 29.12], [-3.07, 9.08, 29.2], [-0.67, 9.85, 28.72], [-5.52, 8.31, 28.86], [-2.84, 11.1, 27.58], [-3.25, 7.17, 27.4], [-3.93, 4.61, 26.98], [-5.66, 6.44, 26.94], [-1.78, 9.08, 26.39], [-4.56, 9.33, 26.75]], "largest_force_eV_per_A": 0.044}, "run_times": ["structure search with the learned potential PET-MAD and D3 (192 atoms): 413 s on 16 vCPUs (AMD EPYC).", "r²SCAN+rVV10 potentials and edges of a bulk crystal in our DFT code (12 atoms): 7 s on 16 vCPUs (AMD EPYC).", "HSE06 band edges of a bulk crystal in our DFT code (12 atoms): 13 s on 16 vCPUs (AMD EPYC).", "r²SCAN+rVV10 relaxation of a slab in our DFT code, 7 runs (96 to 192 atoms): 66 to 1,138 s each on 16 vCPUs (AMD EPYC).", "r²SCAN+rVV10 single point of a slab in our DFT code, 7 runs (96 to 192 atoms): 52 to 300 s each on 16 vCPUs (AMD EPYC, Intel Xeon)."]}